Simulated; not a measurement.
{"title": "Diffusion of Ar through RuAl, as an interstitial", "series": ["Ar in intermetallic compounds, between the sites", "Light impurities in RuAl, between the sites"], "method": "Plane-wave PAW DFT in VASP 6.6.1, in a neutral periodic cell of the ideal crystal, of fixed size, with no spin–orbit coupling. The supercells have no spin, though PBEsol tested the guest's main structures for a moment. The learned potentials PET-MAD-S 1.6 and PET-OMat-S 1.0 proposed structures and shaped the optimiser's steps, and give none of the values. r²SCAN relaxed them with quicker settings: a coarse 2×2×2 k-mesh, a smearing of 0.2 eV, a cutoff of 400 eV, and softer PAW datasets, some with fewer semicore shells. Those also gave the guest's force constants, by central differences with the host held still. Its final energies are single points at 500 eV, with the recommended or harder datasets, on a 5×5×5 mesh in the coarse mesh's density (Harris's energy), extrapolated from a smearing of 0.1 eV to none. For those each structure was given any symmetry that it had within 0.1 Å, and stretched to those datasets' lattice, which was relaxed at 800 eV. r²SCAN+rVV10, PBEsol and RPBE gave single points at those structures on the coarse mesh, stretched to each one's own lattice (for r²SCAN+rVV10 only to first order, by the pressure), and take r²SCAN's correction for the mesh and its force constants. Each relaxed its own gases and elements.", "search": "Between them the potentials found 9 forms and tried 78 paths. r²SCAN's runs on those that could matter numbered 12 for single points, 3 for relaxations and 6 for searches for saddles. Each new saddle that converged was followed down to its ends. Twenty random cases were searched again, harder and from another seed but with the same potentials. They gave no path that was over 0.02 eV (1%) lower. The guest may push out a host atom that stays near, but the crystal has no other defect. In a real film, grain boundaries are often much faster than the lattice.", "definitions": "A migration barrier is the highest saddle of the lowest path found on which the guest can travel without end in those directions, over its lowest form. Directions are on the conventional cell's three axes. The diffusivity is a lone interstitial's, from harmonic transition-state theory for each hop found, summed over the crystal's network of them. It counts only the guest's own vibrations, and leaves out the host's, tunnelling, recrossing, expansion, melting and changes of phase. The theory fails where a barrier is under a few kT, and an error of 0.1 eV is 0.75 decades at 400 °C. The activation energy and D₀ are those of the tangent to ln D against 1/kT. The permeability is the interstitials' steady flux times a film's thickness, with 1 bar of each named gas on one side and no guest on the other. It assumes a dilute solution, surfaces in equilibrium with the gases, and that no compound of the guest forms, so under a reactive gas it's only a coefficient, to be scaled down to the guest's real activity. A relaxation volume is the defect's swelling of the crystal at a fixed shape: the rise in the cell's pressure times its volume, over the bulk modulus for an even scaling of the perfect crystal. A free crystal's can differ much where the crystal is anisotropic or its atoms shift under pressure, and a small one even in sign. The strain energy is roughly what the even swelling would release, and hasn't been taken off.", "known_errors": "We found no sound measurement for this sort of guest and host, so these values are unchecked. In tests, a still finer mesh moved barriers by up to 0.04 eV (3%) in eight cases, harder datasets at 600 eV by up to 0.01 eV (1%) in six, and a self-consistent density by as much in five. The fine mesh's own correction can be 0.2 eV (about 10%), so the path that the coarse one chose may not be quite the lowest. The cell's size wasn't tested. Relaxation volumes come from the coarse mesh, and were up to 12% off for five interstitials, and probably about 20% for copper's vacancy, though one doubtful test gave 50%. A hop that seemed to lie well under the highest had only one single point, which can miss its top.", "doubts": ["Some of these results are doubtful; see the notes after them."], "host": {"name": "RuAl", "structure": "CsCl type", "space_group": "Pm-3m (221)", "r²SCAN lattice constants, Å": [2.983, 2.983, 2.983], "r²SCAN bulk modulus, under a uniform stretch with no relaxation, GPa": 222, "supercell": "108 sites, about 13 Å or more from their images", "formation energy, eV per atom": {"r²SCAN": -0.72, "r²SCAN+rVV10": -0.71, "PBEsol": -0.63, "RPBE": -0.64}, "r²SCAN mean Bader charges, e": {"Ru": -2.05, "Al": 2.05}}, "traps": "In r²SCAN, the Al vacancy binds this guest by 5.81 eV. That vacancy isn't a plain one: when alone a host atom takes another element's site, and with the guest a host atom takes another element's site. In r²SCAN, the Ru vacancy binds this guest by 5.96 eV. With vacancies in equilibrium, r²SCAN has at most about 10^-31 of the guests as interstitials at 400 °C. So a measured diffusivity would be that much lower, unless the guest moves faster with vacancies, which wasn't calculated. Such traps lower the effective diffusivity, but not the steady permeation by interstitials.", "values": {"migration barrier in all three dimensions, eV": {"static": {"r²SCAN": 0.1, "r²SCAN+rVV10": 0.08, "PBEsol": 0.12, "RPBE": 0.2}, "with zero-point energies": {"r²SCAN": 0.09, "r²SCAN+rVV10": 0.07, "PBEsol": 0.11, "RPBE": 0.19}}, "agreement": "r²SCAN, r²SCAN+rVV10, PBEsol and RPBE put the lowest static barrier from 0.08 to 0.20 eV, a spread of 120% of r²SCAN's value. Only r²SCAN is at its own minimum and saddle, which may explain part of that.", "diffusivity": {"log₁₀ D, with D in m²/s": {"100 °C": {"r²SCAN": -8.6, "r²SCAN+rVV10": -8.4, "PBEsol": -8.6, "RPBE": -9.6}, "400 °C": {"r²SCAN": -8.0, "r²SCAN+rVV10": -7.9, "PBEsol": -7.9, "RPBE": -8.4}, "800 °C": {"r²SCAN": -7.7, "r²SCAN+rVV10": -7.7, "PBEsol": -7.6, "RPBE": -7.9}}, "activation energy at 400 °C, eV": {"r²SCAN": 0.11, "r²SCAN+rVV10": 0.09, "PBEsol": 0.11, "RPBE": 0.19}, "log₁₀ D₀ at 400 °C, with D₀ in m²/s": {"r²SCAN": -7.2, "r²SCAN+rVV10": -7.3, "PBEsol": -7.1, "RPBE": -7.0}}, "log₁₀ of the permeability, in atoms m⁻¹ s⁻¹": {"under Ar": {"100 °C": {"r²SCAN": -143.5, "r²SCAN+rVV10": -142.4, "PBEsol": -138.2, "RPBE": -144.3}, "400 °C": {"r²SCAN": -72.7, "r²SCAN+rVV10": -72.1, "PBEsol": -69.7, "RPBE": -73.0}, "800 °C": {"r²SCAN": -39.8, "r²SCAN+rVV10": -39.4, "PBEsol": -37.9, "RPBE": -39.9}}}}, "the lowest form, in r²SCAN": {"form": "The guest lies 1.59 Å from the nearest site, which is one of Ru.", "guest's nearest atoms' distances, Å": {"Al": [2.24, 2.24, 2.73, 2.73], "Ru": [2.25, 2.25, 2.86, 2.86]}, "guest's Bader charge, e": -0.5, "guest's Bader volume, Å³": 13.5, "quanta of the guest's vibrations, meV": [32, 32, 42], "relaxation volume, Å³": 28.2, "strain energy of the fixed cell, eV": 0.38, "atoms around the guest (x y z from it, Å)": "Al 1.19 1.89 0.00; Al 1.19 -1.89 0.00; Ru -0.72 0.00 2.13; Ru -0.72 0.00 -2.13; Al -2.20 -1.62 0.00; Al -2.20 1.62 0.00; Ru 2.42 0.00 -1.51; Ru 2.42 0.00 1.51; Ru -0.57 -2.93 -1.51; Ru -0.57 -2.93 1.51; Ru -0.57 2.93 -1.51; Ru -0.57 2.93 1.51"}, "the highest saddle for travel in all three dimensions, in r²SCAN": {"on a hop in which": "the guest moves 0.94 Å", "form": "The guest lies 1.52 Å from the nearest site, which is one of Al.", "guest's nearest atoms' distances, Å": {"Al": [2.18, 2.18], "Ru": [2.23, 2.23, 2.4, 2.4]}, "guest's Bader charge, e": -0.54, "guest's Bader volume, Å³": 12.7, "quanta of the guest's vibrations across the path, meV": [36, 39], "relaxation volume, Å³": 24.3, "strain energy of the fixed cell, eV": 0.29, "atoms around the guest (x y z from it, Å)": "Al -0.43 2.14 0.00; Al -0.43 -2.14 0.00; Ru 1.36 0.00 -1.77; Ru 1.36 0.00 1.77; Ru -1.84 0.00 1.54; Ru -1.84 0.00 -1.54; Al 2.72 1.56 0.00; Al 2.72 -1.56 0.00; Al -0.34 -1.57 3.02; Al -0.34 1.57 -3.02; Al -0.34 -1.57 -3.02; Al -0.34 1.57 3.02"}, "path": {"about": "These hops can be repeated without end, with any steps between forms that differ by under 0.35 Å, which are taken to have no barrier and aren't listed. Energies here are r²SCAN's with the quicker settings, which can be 0.1 eV or more off, over form A, which is the lowest. A form with no energy wasn't fully relaxed in DFT, and its shape may be a learned potential's.", "forms": {"A": {"energy, eV": 0.0, "form": "The guest lies 1.59 Å from the nearest site, which is one of Ru.", "guest's nearest atoms' distances, Å": {"Al": [2.24, 2.24, 2.73, 2.73], "Ru": [2.25, 2.25, 2.86, 2.86]}}}, "hops": [{"from": "A", "to": "A", "in which": "the guest moves 0.78 Å", "top, eV": 0.09}, {"from": "A", "to": "A", "in which": "the guest moves 1.33 Å", "top, eV": 0.21}]}, "notes_on_the_results": {"doubts": ["The fixed cell holds 0.38 eV of strain with the lowest interstitial, and in a larger one its energy would probably be lower by half of that or more.", "The fixed cell holds 0.29 eV of strain with the highest saddle, and in a larger one its energy would probably be lower by half of that or more.", "With the quicker settings, which chose the path, r²SCAN's barrier was 0.21 eV.", "With zero-point energies the barrier is under 2 kT at 400 °C, so the diffusivities are only rough."]}, "run_times": ["a perfect crystal, relaxed in r²SCAN in VASP, 4 runs (1 to 2 atoms): 42 to 171 s each on 32 vCPUs (AMD EPYC, Intel Xeon).", "a perfect crystal, relaxed in PBEsol in VASP, 3 runs (1 to 2 atoms): 27 to 61 s each on 32 vCPUs (AMD EPYC).", "a perfect crystal, relaxed in RPBE in VASP, 3 runs (1 to 2 atoms): 25 to 104 s each on 32 vCPUs (AMD EPYC).", "a perfect crystal, relaxed in r²SCAN+rVV10 in VASP, 3 runs (1 to 2 atoms): 52 to 169 s each on 32 vCPUs (AMD EPYC, Intel Xeon).", "a reference gas, relaxed in r²SCAN in VASP, with its vibrations (1 atoms): 55 s on 16 vCPUs (AMD EPYC).", "a reference gas, relaxed in PBEsol in VASP, with its vibrations (1 atoms): 25 s on 16 vCPUs (Intel Xeon).", "a reference gas, relaxed in RPBE in VASP, with its vibrations (1 atoms): 31 s on 16 vCPUs (AMD EPYC).", "a reference gas, relaxed in r²SCAN+rVV10 in VASP, with its vibrations (1 atoms): 80 s on 16 vCPUs (Intel Xeon).", "single points in r²SCAN and r²SCAN+rVV10 in VASP, with Bader charges by critic2, and r²SCAN's levels on the fine mesh, 5 runs (108 to 109 atoms): 3,429 to 7,266 s each on 32 vCPUs (AMD EPYC, Intel Xeon).", "a PBEsol single point in VASP, on the coarse mesh, 5 runs (108 to 109 atoms): 600 to 1,127 s each on 16 vCPUs (AMD EPYC).", "a RPBE single point in VASP, on the coarse mesh, 5 runs (108 to 109 atoms): 789 to 1,271 s each on 16 vCPUs (AMD EPYC).", "a search for forms and paths with the learned potential PET-MAD-S 1.6, which only proposes structures (109 atoms): 1,218 s on 8 vCPUs (AMD EPYC).", "a search for forms and paths with the learned potential PET-OMat-S 1.0, which only proposes structures (109 atoms): 687 s on 8 vCPUs (Intel Xeon).", "the choice of the next runs, with any further paths from the learned potential PET-MAD-S 1.6, 7 runs: 2 to 293 s each on 4 vCPUs (AMD EPYC).", "a r²SCAN single point in VASP, to screen a proposed structure, 12 runs (109 atoms): 396 to 1,371 s each on 16 vCPUs (AMD EPYC, Intel Xeon).", "a r²SCAN relaxation in VASP, with the guest's force constants, 3 runs (109 atoms): 2,250 to 5,285 s each on 32 vCPUs (AMD EPYC).", "a r²SCAN search for a saddle in VASP, with the guest's force constants and a descent to its ends, 6 runs (109 atoms): 1,431 to 5,480 s each on 32 vCPUs (AMD EPYC, Intel Xeon).", "PBEsol single points in VASP, with and without spin, 2 runs (109 atoms): 869 to 1,760 s each on 16 vCPUs (AMD EPYC, Intel Xeon)."]}